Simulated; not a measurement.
{"property": "how strain changes a hop's barrier", "host": "anatase TiO2", "formula": "TiO2", "defect": "an interstitial Mo", "symbol": "Mo_i", "charges": [4], "method": "Plane-wave PAW DFT, as the runs below name it.", "no_result": "The saddle search didn't converge in 20 steps: the largest force is 2.90e-02 eV/Å against 2.5e-02, and the estimated curvature -12.913 eV/Å².", "run_times": ["r²SCAN relaxation and search for lower states of the perfect supercell, in the DFT code (162 atoms): 199 s on 8 vCPUs (AMD EPYC).", "r²SCAN relaxation and search for lower states, in the DFT code (163 atoms): 1,116 s on 8 vCPUs (AMD EPYC 9755).", "r²SCAN relaxations and searches for lower states under strain of the perfect supercell, in the DFT code, 4 runs (162 atoms): 384 to 749 s each on 8 vCPUs (AMD EPYC).", "r²SCAN relaxations and searches for lower states under strain, in the DFT code (163 atoms): 7,309 s on 8 vCPUs (AMD EPYC 9755).", "r²SCAN saddle search and search for lower states, in the DFT code, 2 runs (163 atoms): 8,098 to 8,260 s each on 8 vCPUs (AMD EPYC 9755)."]}